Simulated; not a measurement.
{"formula": "Sc7Ag2Te2", "space_group": "Imm2", "property": "plasma frequency and Fermi velocity", "method": {"name": "r²SCAN", "program": "The DFT code and BoltzTraP2 26.3.1", "known_error": "In our tests on 28 metals, its plasma frequencies missed the measured ones by 13% in the median and were mostly too high, most of all in the magnets Fe and FeSn, at 1.7 and 2.6 times the measured."}, "notes": ["BoltzTraP2 interpolated the bands from 372 irreducible k-points. The sums over the Fermi surface are at 300 K, without spin–orbit coupling. The plasma frequency is Drude's, unscreened. All electrons are taken to have one mean free path λ, which isn't calculated. Correlations that make electrons heavier are left out.", "These are the figures of the magnetic order that is given, and can change much with that order."], "caution": "The crystal's structure or ground state is in some doubt; see the notes after the results.", "values": {"plasma_frequency_eV": 2.03, "rms_fermi_velocity_1e5_m_per_s": 2.18, "resistivity_times_mean_free_path_1e-16_ohm_m2": 29.6, "lowest_plasma_frequency_eV": 0.91, "highest_plasma_frequency_eV": 3.24, "resistivity_times_mean_free_path_along_best_axis_1e-16_ohm_m2": 12.5, "resistivity_times_mean_free_path_along_worst_axis_1e-16_ohm_m2": 97.5, "spin_polarisation_of_current_percent": 15}, "structure": {"cell": {"a": 3.893, "b": 14.423, "c": 9.145}, "sites": [["Sc", "2a", 0, 0, 0], ["Sc", "4d", 0, 0.1245, 0.4124], ["Sc", "4d", 0, 0.3147, 0.6291], ["Sc", "4d", 0, 0.3581, 0.2586], ["Ag", "4d", 0, 0.2341, 0.9336], ["Te", "2a", 0, 0, 0.6658], ["Te", "2b", 0, 0.5, 0.7596]], "relaxed_in": "r²SCAN", "starting_structure": "a guess, made by putting other elements into a structure that a learned potential had relaxed, and scaling its cell"}, "ground_state": {"method": "r²SCAN", "program": "dft", "energy_above_hull_meV_per_atom": 32, "magnetic_order": "ferromagnetic"}, "notes_on_the_results": {"notes": ["The plasma frequency is 3.24 eV along a, 1.02 along b and 0.91 along c, with a root mean square of 2.03.", "The resistivity times λ is 12.5 × 10⁻¹⁶ Ω m² along a, 89.0 along b and 97.5 along c, with a harmonic mean of 29.6.", "The mean plasma frequency is 1.54 eV for the majority spin and 1.32 eV for the minority spin, which add in squares. In these sums the two spins have 0.45 and 0.33 states per eV and atom, with root-mean-square velocities of 2.18 and 2.18 × 10⁵ m/s. With one relaxation time, the current's spin polarisation is 15%, in favour of the majority spin.", "The remaining notes are on the crystal's structure and ground state.", "DFT often gives a metal weak moments that the real one lacks, so this one's may not be real."]}, "run_times": {"this_property": ["r²SCAN single point with band energies, 5 runs (11 atoms, 400 k-points, spin-polarised): from 49 s (bands at 60 k-points) to 1.9 min (bands at 320 k-points) on 16 vCPUs (AMD EPYC), summing to 6.9 min.", "BoltzTraP2, band interpolation and Boltzmann transport, 3 runs (11 atoms, 18 bands): from 5 s (60 irreducible k-points) to 7 s (372 irreducible k-points) on 4 vCPUs (AMD EPYC), summing to 17 s.", "Together these used 1.9 vCPU-hours."]}}